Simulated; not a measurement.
{"material": "amorphous Si₄₆Al₃₈Sc₁₆ oxynitride with 23% N", "family": "silicate, aluminate and oxynitride glasses", "design": {"Al": 38, "Mg": 0, "Sr": 0, "La": 0, "Y": 0, "Sc": 16, "Ta": 0, "Ti": 0, "nitrogen": 23}, "nominal_atomic_percent": {"Si": 18.03, "Al": 14.89, "Sc": 6.27, "O": 46.82, "N": 13.99}, "method": "One small cell of this glass, which a learned potential quenched from the melt. r²SCAN in the DFT code relaxed the atoms without spin, in a cell whose volume the potential had set, and HSE06 was run on the result. A gap lies between a cell's highest filled and lowest empty levels at Γ, so tail and defect states count. The formation energy is from the elements' crystals and O₂ and N₂ molecules, with no correction. The quench is many orders of magnitude faster than any real melt's, and the glass has no hydrogen or pores, so a deposited film may be denser or lighter. This composition may crystallise, unmix or lose nitrogen when it is really melted.", "check_against_measurements": "None of these values has been checked against measurements.", "atoms_in_the_cell": {"Al": 12, "N": 11, "O": 37, "Sc": 5, "Si": 14}, "shows_crystalline_order": false, "formation_energy_ev_per_atom": -2.645, "r2scan_gap_ev": 2.912, "hse06_gap_ev": 4.098, "relaxation": {"converged": true, "steps": 8, "energy_change_ev": -0.126, "largest_force_left_ev_per_angstrom": 0.038}, "structure_from_the_learned_potential": {"cubic_cell_side_angstrom": 9.89, "positions_angstrom": {"Al": [[5.907, 4.014, 9.199], [1.349, 9.87, 5.017], [7.68, 1.712, 7.87], [0.408, 6.804, 9.232], [1.895, 9.551, 1.99], [8.591, 0.32, 3.186], [9.526, 7.215, 2.443], [9.052, 3.837, 9.763], [6.001, 1.618, 1.249], [3.954, 3.885, 1.776], [7.07, 8.271, 4.439], [2.77, 6.873, 1.581]], "N": [[2.544, 3.716, 0.704], [5.013, 0.681, 2.507], [3.814, 3.177, 3.476], [0.095, 2.31, 0.27], [0.51, 6.437, 5.964], [9.018, 1.955, 6.681], [3.279, 6.935, 7.026], [2.437, 6.551, 9.677], [9.442, 5.597, 3.385], [2.31, 5.593, 4.474], [5.699, 7.729, 3.299]], "O": [[2.053, 2.296, 8.45], [7.709, 7.278, 5.784], [2.329, 0.845, 0.765], [5.625, 8.753, 5.763], [8.278, 4.213, 1.385], [8.894, 7.246, 8.071], [3.877, 8.945, 8.789], [4.175, 5.73, 2.159], [4.441, 3.596, 8.351], [0.285, 4.989, 9.022], [2.178, 8.331, 4.882], [5.505, 3.33, 0.996], [4.841, 5.494, 4.776], [8.536, 0.473, 9.045], [3.508, 8.483, 1.839], [9.887, 0.067, 1.749], [2.434, 0.606, 3.517], [7.161, 0.278, 4.474], [3.265, 3.671, 6.107], [6.215, 5.73, 8.778], [9.096, 7.089, 0.712], [4.553, 1.196, 5.111], [5.865, 8.505, 0.781], [8.513, 8.414, 3.317], [9.769, 9.073, 6.189], [2.047, 0.86, 6.364], [7.732, 1.138, 1.684], [6.326, 8.396, 8.238], [0.514, 3.683, 5.102], [9.816, 1.1, 4.265], [1.26, 8.445, 8.506], [6.722, 5.224, 3.076], [6.212, 1.247, 6.959], [8.203, 3.165, 3.991], [7.5, 3.195, 8.894], [5.717, 0.915, 9.528], [1.313, 7.752, 2.214]], "Sc": [[0.544, 0.689, 7.664], [5.477, 7.064, 6.864], [2.566, 4.56, 8.717], [3.64, 2.071, 7.102], [7.38, 7.159, 9.483]], "Si": [[0.614, 5.257, 4.675], [2.189, 6.928, 5.65], [3.517, 4.389, 4.702], [5.385, 6.078, 3.315], [5.94, 0.446, 5.587], [5.399, 9.264, 9.248], [5.041, 8.868, 2.227], [1.813, 2.276, 0.231], [8.195, 4.497, 2.962], [9.287, 2.491, 5.12], [9.064, 0.98, 0.64], [3.891, 1.45, 3.591], [9.204, 7.544, 6.473], [2.76, 7.758, 8.471]]}}, "structure_relaxed_by_dft": {"cubic_cell_side_angstrom": 9.89, "positions_angstrom": {"Al": [[5.917, 4.024, 9.196], [1.347, 9.865, 5.057], [7.671, 1.702, 7.867], [0.386, 6.8, 9.239], [1.894, 9.54, 1.999], [8.6, 0.333, 3.173], [9.521, 7.204, 2.442], [9.08, 3.811, 9.727], [5.991, 1.628, 1.246], [3.957, 3.881, 1.772], [7.092, 8.277, 4.44], [2.773, 6.859, 1.593]], "N": [[2.532, 3.694, 0.726], [5.0, 0.681, 2.504], [3.797, 3.168, 3.462], [0.112, 2.246, 0.153], [0.532, 6.452, 5.964], [9.017, 1.981, 6.693], [3.3, 6.96, 7.034], [2.468, 6.537, 9.697], [9.437, 5.601, 3.402], [2.318, 5.596, 4.475], [5.737, 7.711, 3.28]], "O": [[2.101, 2.283, 8.459], [7.734, 7.292, 5.762], [2.352, 0.832, 0.794], [5.612, 8.737, 5.733], [8.356, 4.15, 1.385], [8.878, 7.241, 8.063], [3.819, 8.968, 8.842], [4.187, 5.711, 2.165], [4.446, 3.648, 8.358], [0.294, 4.994, 9.012], [2.206, 8.35, 4.906], [5.508, 3.338, 0.999], [4.869, 5.478, 4.765], [8.453, 0.443, 9.052], [3.514, 8.461, 1.857], [9.879, 0.067, 1.735], [2.426, 0.597, 3.521], [7.142, 0.27, 4.464], [3.29, 3.673, 6.094], [6.24, 5.751, 8.816], [9.074, 7.075, 0.72], [4.531, 1.19, 5.118], [5.861, 8.546, 0.781], [8.522, 8.427, 3.311], [9.799, 9.075, 6.196], [2.026, 0.906, 6.367], [7.73, 1.161, 1.675], [6.239, 8.402, 8.23], [0.53, 3.688, 5.117], [9.81, 1.107, 4.267], [1.242, 8.397, 8.52], [6.736, 5.197, 3.017], [6.203, 1.244, 6.942], [8.212, 3.164, 3.997], [7.491, 3.188, 8.884], [5.645, 0.941, 9.527], [1.31, 7.743, 2.219]], "Sc": [[0.546, 0.783, 7.677], [5.431, 7.059, 6.864], [2.538, 4.557, 8.771], [3.659, 2.108, 7.116], [7.386, 7.213, 9.452]], "Si": [[0.614, 5.261, 4.693], [2.201, 6.936, 5.653], [3.524, 4.383, 4.686], [5.415, 6.06, 3.301], [5.921, 0.436, 5.576], [5.343, 9.282, 9.261], [5.045, 8.862, 2.234], [1.836, 2.244, 0.227], [8.225, 4.479, 2.949], [9.301, 2.501, 5.12], [9.047, 0.961, 0.615], [3.874, 1.447, 3.594], [9.215, 7.559, 6.469], [2.747, 7.748, 8.498]]}}, "run_times": ["a learned potential's quench at 7 K/ps in LAMMPS, 4 melts to a run, 4 runs (398 atoms): 4,153 to 4,615 s each on 4 vCPUs (AMD EPYC).", "a learned potential's quench of 6 small cells in LAMMPS (79 atoms): 284 s on 4 vCPUs (AMD EPYC).", "r²SCAN relaxation, 6 runs (79 to 82 atoms): 27 to 58 s each on 16 vCPUs (AMD EPYC).", "r²SCAN single point, 6 runs (79 to 82 atoms): 8 to 13 s each on 16 vCPUs (AMD EPYC, Intel Xeon).", "HSE06 single point, 6 runs (79 to 82 atoms): 11 to 23 s each on 16 vCPUs (AMD EPYC)."]}